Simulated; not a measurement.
{"material": "Fm-3m MgSe(100) on R-3m Sr₃V₂O₈(01-12)", "family": "junctions of semiconductors and insulators", "design": {"substrate": "Sr3V2O8", "film": "MgSe", "fit": 1}, "method": "One abrupt interface between two stoichiometric slabs in vacuum, at 0 K, with the film strained to the substrate. Indices are on the axes of each space group's standard setting. Each crystal was relaxed beforehand in r²SCAN+rVV10 in VASP. The learned potential PET-MAD ranked its faces and endings, and with D3 chose the arrangement, and but for magnetic metals and some other magnets set the film's thinning and inner displacements and each slab's far face, which DFT holds as they are. r²SCAN+rVV10 in our DFT code (PAW, 480 eV, dipole correction) relaxed up to 6 Å on each side of the interface, and the same atoms of each slab alone, for up to three pairs of endings. The values are those of the pair with the highest work of separation less the cost of its two cuts, which is the potential's less what the bare slabs gain in DFT. Band edges are those of the unstrained bulk crystals in HSE06, plus any spin–orbit shift from r²SCAN in VASP, lined up by the atoms' potentials in each slab's middle, and followed to the interface along any field there.", "check_against_measurements": {"summary": "The valence offsets were compared with published measurements on 103 pairs, whatever face was measured, and the conduction offsets on 40, many of them derived from measured gaps. They were 0.91 and 0.93 eV off (root mean square). Half of the valence offsets were within 0.38 eV, but 19 missed by over 1 eV, and the worst by 3.9 eV. Sorted afterwards, those with a face that is said to be made neutral by a partly filled plane, or with a warning of a field, did no better than predicting no change, and those with a gap of over 6 eV were about 1.2 eV off. The work and the dipole are unchecked. About a fifth of the library was added after this comparison: most of its magnets, ordered alloys and semimetals, every crystal of over 24 atoms, and those with Pr, Nd or a noble gas.", "properties": {"valence offset": {"bar": "missed, with a mean error in a change of 0.92 eV, against a bar of 0.35 and 1.76 for predicting no change", "least_change_taken_as_resolved": "0.95 eV"}, "conduction offset": {"bar": "missed, with a mean error in a change of 0.70 eV, against a bar of 0.35 and 1.42 for predicting no change", "least_change_taken_as_resolved": "0.95 eV"}}}, "known_limit": "Our DFT code often warns that a k-mesh, which is shifted off Γ, lacks the crystal's symmetry. For 107 bulk crystals with that warning, the HSE06 gaps were within 0.1 eV of VASP's. Its effect on the slabs is untested.", "warnings": ["Nothing tests how far the two crystals would react in time, or whether this interface could be grown. Other faces, endings or oxygen contents can give very different values."], "substrate": {"formula": "Sr3V2O8", "space_group": "R-3m", "lattice_lengths_A": [5.579, 5.579, 20.135], "face": "(01-12)", "cells_in_the_ending": 1, "outer_planes_before_relaxing": "SrO, O at 0.5 Å, V at 1.2 Å, SrO₂ at 1.9 Å", "on_the_relaxed_bare_face": "each element's outermost atom lies at a depth of 0.0 Å for O, 0.6 Å for Sr and 1.2 Å for V", "hse06_gap_eV": 5.23, "r2scan_rvv10_gap_without_spin_orbit_coupling_eV": 4.06, "spin_orbit_coupling_included": true, "bare_ionisation_energy_eV": 7.2, "bare_electron_affinity_eV": 1.97}, "film": {"formula": "MgSe", "space_group": "Fm-3m", "lattice_lengths_A": [5.451, 5.451, 5.451], "face": "(100)", "cells_in_the_ending": 1, "outer_planes_before_relaxing": "MgSe, MgSe at 2.7 Å", "on_the_relaxed_bare_face": "each element's outermost atom lies at a depth of 0.0 Å for Se and 0.3 Å for Mg", "note": "The lattice lengths are the unstrained crystal's, and the bare levels the strained film's.", "hse06_gap_eV": 2.54, "r2scan_rvv10_gap_without_spin_orbit_coupling_eV": 2.47, "spin_orbit_coupling_included": true, "bare_ionisation_energy_eV": 5.54, "bare_electron_affinity_eV": 3.01}, "fit": "6 cells of MgSe(100) on 2 of Sr₃V₂O₈(01-12), with [011] along [01-1-1], in 83.1 Å² and 214 atoms; the film is strained by −3.4% and −3.5% in the plane and +2.3% along its normal", "values": {"valence_offset_eV": 3.33, "conduction_offset_eV": 0.63, "work_of_separation_J_per_m2": 0.85, "shortest_distance_across_A": 2.04, "interface_dipole_eV": 1.67, "alignment": "staggered (type II), with the lower conduction edge in Sr₃V₂O₈ and the higher valence edge in MgSe"}, "standard_errors": {}, "definitions": {"valence_offset_eV": "The film's valence edge less the substrate's.", "conduction_offset_eV": "The film's conduction edge less the substrate's.", "work_of_separation_J_per_m2": "The energy to part the interface into two relaxed slabs, with the film still strained.", "shortest_distance_across_A": "The shortest distance between an atom of the substrate and one of the film.", "interface_dipole_eV": "How far joining raises the film's levels against the substrate's, from where a common vacuum level puts them."}, "search": ["the learned potential PET-MAD, with D3's dispersion, relaxed 32 placings, and has a work of separation of 0.97 J/m² for this one", "Sr₃V₂O₈ ends, before relaxing and in one cell of its face, in SrO, O at 0.5 Å, V at 1.2 Å, SrO₂ at 1.9 Å", "MgSe ends, before relaxing and in one cell of its face, in MgSe, MgSe at 2.7 Å"], "other_endings": [], "bonding": "shortest distance across 2.04 Å (Mg–O, the film's atom first); contacts within 1.17 times their covalent radii and 0.7 Å of both atoms' shortest: Mg–O 4.8 per nm² at 2.04–2.11 Å, Se–Sr 6.0 per nm² at 2.99–3.62 Å, Mg–Sr 1.2 per nm² at 3.14 Å", "structure": {"cell_A": [[0.0, 7.445, 0.0], [-11.157, 0.0, 0.0], [0.0, 0.0, 53.76]], "symbols": "O Sr O V O O Sr O O V O Sr O O Sr O V O O Sr O O V O Sr O O Sr O V O O Sr O O V O Sr O O Sr O V O O Sr O O V O Sr O O Sr O V O O Sr O O V O Sr O O Sr O V O O Sr O O V O Sr O O Sr O V O O Sr O O V O Sr O O Sr O V O O Sr O O V O Sr O O Sr O V O O Sr O O V O Sr O O Sr O V O O Sr O O V O Sr O Mg Se Mg Se Mg Se Mg Se Mg Se Mg Se Mg Se Mg Se Mg Se Mg Se Mg Se Mg Se Mg Se Mg Se Mg Se Mg Se Mg Se Mg Se Mg Se Mg Se Mg Se Mg Se Mg Se Mg Se Mg Se Mg Se Mg Se Mg Se Mg Se Mg Se Mg Se Mg Se Mg Se Mg Se Mg Se Mg Se Mg Se Mg Se Mg Se Mg Se Mg Se Mg Se", "substrate_atoms": 130, "positions_from_the_learned_potential_A": [[-3.22, 3.59, 6.52], [-11.07, 2.87, 7.17], [-3.41, 6.24, 7.29], [-2.91, 4.71, 7.75], [-1.28, 1.29, 8.57], [-4.18, 1.45, 8.68], [-10.91, 6.61, 8.88], [-4.02, 4.33, 9.04], [-1.24, 4.61, 8.3], [-2.71, 1.16, 9.5], [-2.84, 7.09, 10.28], [-5.55, 2.87, 10.52], [-2.59, 2.36, 10.72], [-5.64, 5.38, 11.06], [-2.77, 4.88, 11.31], [-11.12, 0.68, 11.54], [-0.0, 6.6, 12.26], [-4.18, 3.37, 12.92], [-1.4, 3.37, 12.92], [-2.79, 1.17, 13.08], [-1.4, 6.42, 13.24], [-4.18, 6.42, 13.24], [-0.0, 3.19, 13.9], [-0.0, 1.66, 14.64], [-2.79, 4.95, 14.84], [-0.0, 4.41, 15.1], [-2.79, 0.02, 15.42], [-0.0, 6.93, 15.68], [-2.79, 2.78, 15.88], [-2.79, 1.25, 16.62], [-1.39, 5.46, 17.28], [-4.18, 5.46, 17.28], [-0.0, 3.26, 17.44], [-4.18, 1.07, 17.6], [-1.39, 1.07, 17.6], [-2.79, 5.28, 18.26], [-2.79, 3.75, 18.99], [-5.58, 7.04, 19.2], [-2.79, 6.5, 19.46], [-5.58, 2.11, 19.77], [-2.79, 1.58, 20.03], [-0.0, 4.87, 20.24], [-0.0, 3.34, 20.97], [-4.18, 0.1, 21.63], [-1.4, 0.1, 21.63], [-2.79, 5.35, 21.79], [-1.4, 3.16, 21.95], [-4.18, 3.16, 21.95], [-0.0, 7.37, 22.61], [-0.0, 5.83, 23.32], [-2.76, 1.64, 23.55], [-0.0, 1.13, 23.83], [-2.9, 4.17, 24.14], [-0.03, 3.67, 24.3], [-2.99, 6.92, 24.7], [-2.85, 5.36, 25.38], [-1.49, 2.13, 25.9], [-4.17, 1.87, 26.67], [-5.55, 7.29, 25.91], [-4.25, 5.09, 26.33], [-1.33, 5.2, 26.13], [-2.54, 1.83, 27.22], [-1.98, 0.32, 27.84], [-5.65, 3.65, 27.8], [-2.19, 3.08, 28.33], [-8.8, 3.59, 6.52], [-5.49, 2.87, 7.17], [-8.99, 6.24, 7.29], [-8.49, 4.71, 7.75], [-6.86, 1.29, 8.57], [-9.76, 1.45, 8.68], [-5.33, 6.61, 8.88], [-9.6, 4.33, 9.04], [-6.82, 4.61, 8.3], [-8.29, 1.16, 9.5], [-8.42, 7.09, 10.28], [-11.13, 2.87, 10.52], [-8.17, 2.36, 10.72], [-0.07, 5.38, 11.06], [-8.35, 4.88, 11.31], [-5.54, 0.68, 11.54], [-5.58, 6.6, 12.26], [-9.76, 3.37, 12.92], [-6.97, 3.37, 12.92], [-8.37, 1.17, 13.08], [-6.97, 6.42, 13.24], [-9.76, 6.42, 13.24], [-5.58, 3.19, 13.9], [-5.58, 1.66, 14.64], [-8.37, 4.95, 14.84], [-5.58, 4.41, 15.1], [-8.37, 0.02, 15.42], [-5.58, 6.93, 15.68], [-8.37, 2.78, 15.88], [-8.37, 1.25, 16.62], [-6.97, 5.46, 17.28], [-9.76, 5.46, 17.28], [-5.58, 3.26, 17.44], [-9.76, 1.07, 17.6], [-6.97, 1.07, 17.6], [-8.37, 5.28, 18.26], [-8.37, 3.75, 18.99], [-11.16, 7.04, 19.2], [-8.37, 6.5, 19.46], [-11.16, 2.11, 19.77], [-8.37, 1.58, 20.03], [-5.58, 4.87, 20.24], [-5.58, 3.34, 20.97], [-9.76, 0.1, 21.63], [-6.97, 0.1, 21.63], [-8.37, 5.35, 21.79], [-6.97, 3.16, 21.95], [-9.76, 3.16, 21.95], [-5.58, 7.37, 22.61], [-5.58, 5.87, 23.39], [-8.41, 1.66, 23.54], [-5.56, 1.17, 23.82], [-8.26, 4.17, 24.14], [-5.6, 3.67, 24.33], [-8.18, 6.93, 24.64], [-8.31, 5.39, 25.35], [-6.99, 1.93, 26.43], [-9.74, 2.15, 25.93], [-0.02, 7.38, 26.13], [-9.82, 5.24, 26.12], [-6.92, 5.14, 26.31], [-8.57, 1.84, 27.13], [-9.02, 0.32, 27.79], [-11.11, 3.79, 27.61], [-8.79, 3.1, 28.27], [-1.76, 3.42, 46.99], [-3.62, 5.28, 47.24], [-3.6, 5.29, 44.45], [-1.74, 3.42, 44.33], [-1.75, 3.43, 41.58], [-3.61, 5.29, 41.58], [-3.61, 5.29, 38.8], [-1.75, 3.43, 38.8], [-1.75, 3.43, 36.01], [-3.61, 5.29, 36.01], [-3.54, 5.31, 33.15], [-1.73, 3.44, 33.15], [-5.45, 3.42, 30.96], [-3.69, 5.26, 30.25], [-9.2, 3.42, 46.99], [-11.06, 5.28, 47.24], [-11.04, 5.29, 44.45], [-9.18, 3.42, 44.33], [-9.19, 3.43, 41.58], [-11.04, 5.29, 41.58], [-11.04, 5.29, 38.8], [-9.19, 3.43, 38.8], [-9.19, 3.43, 36.01], [-11.04, 5.29, 36.01], [-11.04, 5.33, 33.01], [-9.2, 3.43, 33.14], [-1.89, 3.37, 30.33], [-11.05, 5.38, 30.16], [-5.48, 3.42, 46.99], [-7.34, 5.28, 47.24], [-7.32, 5.29, 44.45], [-5.46, 3.42, 44.33], [-5.47, 3.43, 41.58], [-7.33, 5.29, 41.58], [-7.33, 5.29, 38.8], [-5.47, 3.43, 38.8], [-5.47, 3.43, 36.01], [-7.33, 5.29, 36.01], [-7.4, 5.31, 33.17], [-5.47, 3.44, 33.41], [-9.07, 3.37, 30.3], [-7.27, 5.28, 30.27], [-1.76, 7.14, 46.99], [-3.62, 1.56, 47.24], [-3.6, 1.56, 44.45], [-1.74, 7.15, 44.33], [-1.75, 7.15, 41.58], [-3.61, 1.56, 41.58], [-3.61, 1.56, 38.8], [-1.75, 7.15, 38.8], [-1.75, 7.15, 36.01], [-3.61, 1.56, 36.01], [-3.56, 1.53, 33.21], [-1.73, 7.14, 33.26], [-5.47, 7.08, 30.73], [-3.72, 1.51, 30.52], [-9.2, 7.14, 46.99], [-11.06, 1.56, 47.24], [-11.04, 1.56, 44.45], [-9.18, 7.15, 44.33], [-9.19, 7.15, 41.58], [-11.04, 1.56, 41.58], [-11.04, 1.56, 38.8], [-9.19, 7.15, 38.8], [-9.19, 7.15, 36.01], [-11.04, 1.56, 36.01], [-11.05, 1.54, 33.0], [-9.2, 7.15, 33.26], [-1.82, 7.23, 29.77], [-11.04, 1.6, 30.3], [-5.48, 7.14, 46.99], [-7.34, 1.56, 47.24], [-7.32, 1.56, 44.45], [-5.46, 7.15, 44.33], [-5.47, 7.15, 41.58], [-7.33, 1.56, 41.58], [-7.33, 1.56, 38.8], [-5.47, 7.15, 38.8], [-5.47, 7.15, 36.01], [-7.33, 1.56, 36.01], [-7.37, 1.54, 33.18], [-5.47, 7.11, 33.33], [-9.13, 7.24, 29.73], [-7.19, 1.54, 30.44]], "relaxed_positions_A": [[-3.22, 3.59, 6.52], [-11.07, 2.87, 7.17], [-3.41, 6.24, 7.29], [-2.91, 4.71, 7.75], [-1.28, 1.29, 8.57], [-4.18, 1.45, 8.68], [-10.91, 6.61, 8.88], [-4.02, 4.33, 9.04], [-1.24, 4.61, 8.3], [-2.71, 1.16, 9.5], [-2.84, 7.09, 10.28], [-5.55, 2.87, 10.52], [-2.59, 2.36, 10.72], [-5.64, 5.38, 11.06], [-2.77, 4.88, 11.31], [-11.12, 0.68, 11.54], [0.0, 6.6, 12.26], [-4.18, 3.37, 12.92], [-1.4, 3.37, 12.92], [-2.79, 1.17, 13.08], [-1.4, 6.42, 13.24], [-4.18, 6.42, 13.24], [0.0, 3.19, 13.9], [0.0, 1.66, 14.64], [-2.79, 4.95, 14.84], [0.0, 4.41, 15.1], [-2.79, 0.02, 15.42], [0.0, 6.93, 15.68], [-2.79, 2.78, 15.88], [-2.79, 1.25, 16.62], [-1.39, 5.46, 17.28], [-4.18, 5.46, 17.28], [0.0, 3.26, 17.44], [-4.18, 1.07, 17.6], [-1.39, 1.07, 17.6], [-2.79, 5.28, 18.26], [-2.79, 3.75, 18.99], [-5.58, 7.04, 19.2], [-2.79, 6.5, 19.46], [-5.58, 2.11, 19.77], [-2.79, 1.58, 20.03], [0.0, 4.87, 20.24], [0.0, 3.34, 20.97], [-4.18, 0.1, 21.63], [-1.4, 0.1, 21.63], [-2.79, 5.35, 21.79], [-1.4, 3.16, 21.95], [-4.18, 3.16, 21.95], [0.0, 7.37, 22.61], [-0.01, 5.83, 23.29], [-2.76, 1.65, 23.59], [-0.0, 1.12, 23.83], [-2.9, 4.17, 24.13], [-0.03, 3.68, 24.33], [-2.99, 6.91, 24.67], [-2.85, 5.36, 25.36], [-1.48, 2.15, 25.88], [-4.17, 1.92, 26.58], [-5.56, 7.31, 25.96], [-4.25, 5.09, 26.31], [-1.34, 5.22, 26.12], [-2.55, 1.86, 27.19], [-2.01, 0.35, 27.81], [-5.66, 3.66, 27.83], [-2.21, 3.11, 28.29], [-8.8, 3.59, 6.52], [-5.49, 2.87, 7.17], [-8.99, 6.24, 7.29], [-8.49, 4.71, 7.75], [-6.86, 1.29, 8.57], [-9.76, 1.45, 8.68], [-5.33, 6.61, 8.88], [-9.6, 4.33, 9.04], [-6.82, 4.61, 8.3], [-8.29, 1.16, 9.5], [-8.42, 7.09, 10.28], [-11.13, 2.87, 10.52], [-8.17, 2.36, 10.72], [-0.07, 5.38, 11.06], [-8.35, 4.88, 11.31], [-5.54, 0.68, 11.54], [-5.58, 6.6, 12.26], [-9.76, 3.37, 12.92], [-6.97, 3.37, 12.92], [-8.37, 1.17, 13.08], [-6.97, 6.42, 13.24], [-9.76, 6.42, 13.24], [-5.58, 3.19, 13.9], [-5.58, 1.66, 14.64], [-8.37, 4.95, 14.84], [-5.58, 4.41, 15.1], [-8.37, 0.02, 15.42], [-5.58, 6.93, 15.68], [-8.37, 2.78, 15.88], [-8.37, 1.25, 16.62], [-6.97, 5.46, 17.28], [-9.76, 5.46, 17.28], [-5.58, 3.26, 17.44], [-9.76, 1.07, 17.6], [-6.97, 1.07, 17.6], [-8.37, 5.28, 18.26], [-8.37, 3.75, 18.99], [-11.16, 7.04, 19.2], [-8.37, 6.5, 19.46], [-11.16, 2.11, 19.77], [-8.37, 1.58, 20.03], [-5.58, 4.87, 20.24], [-5.58, 3.34, 20.97], [-9.76, 0.1, 21.63], [-6.97, 0.1, 21.63], [-8.37, 5.35, 21.79], [-6.97, 3.16, 21.95], [-9.76, 3.16, 21.95], [-5.58, 7.37, 22.61], [-5.58, 5.85, 23.35], [-8.4, 1.67, 23.59], [-5.56, 1.16, 23.83], [-8.26, 4.17, 24.12], [-5.59, 3.67, 24.39], [-8.2, 6.92, 24.59], [-8.32, 5.39, 25.33], [-7.0, 1.97, 26.36], [-9.74, 2.17, 25.9], [-0.01, 7.4, 26.15], [-9.83, 5.24, 26.1], [-6.92, 5.15, 26.28], [-8.56, 1.87, 27.11], [-9.01, 0.35, 27.76], [-11.11, 3.8, 27.62], [-8.78, 3.13, 28.23], [-1.78, 3.46, 46.98], [-3.64, 5.32, 47.23], [-3.62, 5.32, 44.45], [-1.76, 3.46, 44.32], [-1.76, 3.46, 41.58], [-3.62, 5.32, 41.58], [-3.62, 5.32, 38.79], [-1.76, 3.46, 38.79], [-1.76, 3.46, 36.0], [-3.62, 5.32, 36.0], [-3.56, 5.35, 33.21], [-1.74, 3.48, 33.11], [-5.46, 3.48, 30.95], [-3.72, 5.31, 30.2], [-9.21, 3.46, 46.98], [-11.07, 5.32, 47.23], [-11.05, 5.32, 44.45], [-9.19, 3.46, 44.32], [-9.2, 3.46, 41.58], [-11.06, 5.32, 41.58], [-11.06, 5.32, 38.79], [-9.2, 3.46, 38.79], [-9.2, 3.46, 36.0], [-11.06, 5.32, 36.0], [-11.05, 5.36, 33.11], [-9.21, 3.47, 33.09], [-1.9, 3.42, 30.33], [-11.07, 5.43, 30.12], [-5.5, 3.46, 46.98], [-7.35, 5.32, 47.23], [-7.34, 5.32, 44.45], [-5.48, 3.46, 44.32], [-5.48, 3.46, 41.58], [-7.34, 5.32, 41.58], [-7.34, 5.32, 38.79], [-5.48, 3.46, 38.79], [-5.48, 3.46, 36.0], [-7.34, 5.32, 36.0], [-7.41, 5.35, 33.23], [-5.48, 3.48, 33.39], [-9.08, 3.42, 30.3], [-7.27, 5.33, 30.2], [-1.78, 7.18, 46.98], [-3.64, 1.59, 47.23], [-3.62, 1.6, 44.45], [-1.76, 7.18, 44.32], [-1.76, 7.18, 41.58], [-3.62, 1.6, 41.58], [-3.62, 1.6, 38.79], [-1.76, 7.18, 38.79], [-1.76, 7.18, 36.0], [-3.62, 1.6, 36.0], [-3.57, 1.57, 33.21], [-1.75, 7.18, 33.19], [-5.48, 7.13, 30.75], [-3.74, 1.56, 30.47], [-9.21, 7.18, 46.98], [-11.07, 1.59, 47.23], [-11.05, 1.6, 44.45], [-9.19, 7.18, 44.32], [-9.2, 7.18, 41.58], [-11.06, 1.6, 41.58], [-11.06, 1.6, 38.79], [-9.2, 7.18, 38.79], [-9.2, 7.18, 36.0], [-11.06, 1.6, 36.0], [-11.06, 1.57, 33.01], [-9.2, 7.19, 33.17], [-1.84, 7.28, 29.77], [-11.06, 1.65, 30.24], [-5.5, 7.18, 46.98], [-7.35, 1.59, 47.23], [-7.34, 1.6, 44.45], [-5.48, 7.18, 44.32], [-5.48, 7.18, 41.58], [-7.34, 1.6, 41.58], [-7.34, 1.6, 38.79], [-5.48, 7.18, 38.79], [-5.48, 7.18, 36.0], [-7.34, 1.6, 36.0], [-7.38, 1.57, 33.19], [-5.49, 7.15, 33.32], [-9.14, 7.28, 29.73], [-7.19, 1.59, 30.38]], "largest_force_eV_per_A": 0.013}, "run_times": ["structure search with the learned potential PET-MAD and D3 (214 atoms): 535 s on 16 vCPUs (AMD EPYC).", "r²SCAN+rVV10 potentials and edges of a bulk crystal in our DFT code, 2 runs (2 to 13 atoms): 5 to 11 s each on 16 vCPUs (AMD EPYC).", "HSE06 band edges of a bulk crystal in our DFT code, 2 runs (2 to 13 atoms): 6 to 22 s each on 16 vCPUs (AMD EPYC).", "r²SCAN+rVV10 relaxation of a slab in our DFT code, 3 runs (84 to 214 atoms): 83 to 1,217 s each on 16 vCPUs (AMD EPYC, Intel Xeon).", "r²SCAN+rVV10 single point of a slab in our DFT code, 3 runs (84 to 214 atoms): 81 to 600 s each on 16 vCPUs (AMD EPYC, Intel Xeon)."]}